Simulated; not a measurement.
{"material": "Fm-3m Ag(110) on Pm-3m Ca₃SnO(110)", "family": "metals on semiconductors and insulators", "design": {"substrate": "Ca3SnO", "film": "Ag", "fit": 1}, "method": "One abrupt interface between two stoichiometric slabs in vacuum, at 0 K, with the film strained to the substrate. Indices are on the axes of each space group's standard setting. Each crystal was relaxed beforehand in r²SCAN+rVV10 in VASP. The learned potential PET-MAD ranked its faces and endings, and with D3 chose the arrangement, and but for magnetic metals and some other magnets set the film's thinning and inner displacements and each slab's far face, which DFT holds as they are. r²SCAN+rVV10 in our DFT code (PAW, 480 eV, dipole correction) relaxed up to 6 Å on each side of the interface, and the same atoms of each slab alone, for up to three pairs of endings. The values are those of the pair with the highest work of separation less the cost of its two cuts, which is the potential's less what the bare slabs gain in DFT. Band edges are those of the unstrained bulk crystals in HSE06, plus any spin–orbit shift from r²SCAN in VASP, lined up by the atoms' potentials in each slab's middle, and followed to the interface along any field there.", "check_against_measurements": {"summary": "The barriers were compared with published measurements on 249 pairs, whatever face was measured and with a pair's two barriers related by its measured gap, and were 0.45 eV off for electrons and 0.53 for holes (root mean square), with the largest misses on wide gaps. Their differences between two substrates under one metal beat predicting none, though for electrons only narrowly without the gaps of over 5 eV, but those between two metals on one substrate didn't: they were 0.44 eV off against 0.38, though 70% of those measured at 0.2 eV or more had the right sign. The works were compared with those of 62 pairs, mostly from liquid drops on ceramics or glass and then raised by 28% (the median by which the solid metals' calculated surface energies exceed their liquids' measured surface tensions), and were 0.76 J/m² too high on average, most of all on nitrides, SiC and diamond, and their differences were worse than predicting none (1.04 against 0.54 J/m²). The dipole is unchecked. Where two metals' barriers were calculated to differ by 0.65 eV or more, the measured difference was typically a third of that, so a ranking of metals is the calculation's, and may not hold in real contacts. The 25 electron barriers that were calculated at 0.6 eV or less, with 1.5 eV or more for holes, were 0.5 eV too low on average. About a fifth of the library was added after this comparison: most of its magnets, ordered alloys and semimetals, every crystal of over 24 atoms, and those with Pr, Nd or a noble gas. Eleven electron barriers with those metals, seven of them Cr's, were then 0.77 eV off, or 0.43 without Cr on BN, which was 2.2 eV too low. Three more were stopped unfinished.", "properties": {"electron barrier": {"bar": "missed, with an error in a change of substrate of 0.63 eV, against a bar of 0.40 and 1.31 for predicting no change", "least_change_taken_as_resolved": "0.65 eV"}, "hole barrier": {"bar": "missed, with an error in a change of substrate of 0.80 eV, against a bar of 0.40 and 1.71 for predicting no change", "least_change_taken_as_resolved": "0.8 eV"}}, "failed": {"a barrier's change between two metals on one substrate": "an error of 0.44 eV, against a bar of 0.40 and 0.38 for predicting no change", "work of separation": "an error in a change of 1.04 J/m², against a bar of 0.45 and 0.54 for predicting no change"}}, "known_limit": "Against measurements of liquid metals on crystals with a gap, this method's works of separation did worse than predicting no change. They are those of ideal, clean faces, and can be many times the measured ones, above all on diamond, SiC and nitrides.", "warnings": ["Nothing tests how far the two crystals would react in time, or whether this interface could be grown. Other faces, endings or oxygen contents can give very different values."], "caution": "Some of these results are doubtful; see the notes after them.", "substrate": {"formula": "Ca3SnO", "space_group": "Pm-3m", "lattice_lengths_A": [4.809, 4.809, 4.809], "face": "(110)", "cells_in_the_ending": 1, "outer_planes_before_relaxing": "Ca, CaSnO at 1.7 Å (the cut goes through a plane of Ca₂, and leaves it partly filled, with Ca)", "on_the_relaxed_bare_face": "each element's outermost atom lies at a depth of 0.0 Å for Ca, 1.4 Å for O and 1.4 Å for Sn", "hse06_gap_eV": 0.24, "r2scan_rvv10_gap_without_spin_orbit_coupling_eV": 0.12, "spin_orbit_coupling_included": true, "bare_ionisation_energy_eV": 1.86, "bare_electron_affinity_eV": 1.62}, "film": {"formula": "Ag", "space_group": "Fm-3m", "lattice_lengths_A": [4.083, 4.083, 4.083], "face": "(110)", "cells_in_the_ending": 1, "outer_planes_before_relaxing": "Ag, Ag at 1.4 Å, Ag at 2.9 Å", "note": "The lattice lengths are the unstrained crystal's, and the bare levels the strained film's.", "bare_work_function_eV": 4.25}, "fit": "3 cells of Ag(110) on 1 of Ca₃SnO(110), with [1-1-2] along [001], in 32.7 Å² and 59 atoms; the film is strained by −3.8% and −3.8% in the plane and +4.7% along its normal", "values": {"electron_barrier_eV": 0.71, "hole_barrier_eV": -0.47, "work_of_separation_J_per_m2": 1.52, "shortest_distance_across_A": 2.7, "interface_dipole_eV": 1.92}, "standard_errors": {"electron_barrier_eV": 0.47, "hole_barrier_eV": 0.47, "interface_dipole_eV": 0.47}, "definitions": {"electron_barrier_eV": "The substrate's conduction edge less the Fermi level.", "hole_barrier_eV": "The Fermi level less the substrate's valence edge.", "work_of_separation_J_per_m2": "The energy to part the interface into two relaxed slabs, with the film still strained.", "shortest_distance_across_A": "The shortest distance between an atom of the substrate and one of the film.", "interface_dipole_eV": "How far joining raises the film's levels against the substrate's, from where a common vacuum level puts them.", "standard_errors": "Rough allowances for tied endings, a field in a slab, charge in r²SCAN's bands or a semimetal's gap on the k-mesh. They aren't statistical, and leave out the method's own error."}, "search": ["the learned potential PET-MAD, with D3's dispersion, relaxed 32 placings, and has a work of separation of 1.67 J/m² for this one", "Ca₃SnO ends, before relaxing and in one cell of its face, in Ca, CaSnO at 1.7 Å (the cut goes through a plane of Ca₂, and leaves it partly filled, with Ca)"], "other_endings": [], "bonding": "shortest distance across 2.70 Å (Ag–Sn, the film's atom first); contacts within 1.17 times their covalent radii and 0.7 Å of both atoms' shortest: Ag–Sn 3.1 per nm² at 2.70 Å, Ag–Ca 24.5 per nm² at 2.94–3.56 Å", "structure": {"cell_A": [[4.809, 0.0, 0.0], [0.0, 6.801, 0.0], [0.0, 0.0, 50.4]], "symbols": "Ca Ca Sn O Ca Ca Ca Sn O Ca Ca Ca Sn O Ca Ca Ca Sn O Ca Ca Ca Sn O Ca Ca Ca Sn O Ca Ca Ca Sn O Ca Ag Ag Ag Ag Ag Ag Ag Ag Ag Ag Ag Ag Ag Ag Ag Ag Ag Ag Ag Ag Ag Ag Ag Ag", "substrate_atoms": 35, "positions_from_the_learned_potential_A": [[2.4, 5.44, 7.55], [4.81, 3.31, 8.86], [4.8, 6.73, 8.96], [2.4, 3.6, 8.91], [2.4, 1.62, 10.39], [2.4, 5.02, 10.74], [4.81, 0.03, 12.3], [4.81, 3.36, 12.32], [2.4, 6.8, 12.33], [2.4, 5.1, 13.99], [2.4, 1.7, 13.99], [0.0, 3.4, 15.69], [0.0, 0.0, 15.69], [2.4, 3.4, 15.69], [2.4, 1.7, 17.39], [2.4, 5.1, 17.39], [0.0, 0.0, 19.09], [0.0, 3.4, 19.09], [2.4, 0.0, 19.09], [2.4, 5.1, 20.79], [2.4, 1.7, 20.79], [0.0, 3.4, 22.49], [0.0, 0.0, 22.49], [2.4, 3.4, 22.49], [2.4, 1.7, 24.19], [2.4, 5.1, 24.19], [4.81, 0.03, 25.87], [4.81, 3.38, 25.83], [2.41, 6.79, 25.84], [2.41, 4.98, 27.47], [2.4, 1.66, 27.78], [0.01, 3.22, 29.54], [4.8, 6.66, 29.07], [2.39, 3.53, 29.21], [2.37, 5.37, 30.72], [0.41, 2.31, 42.85], [2.81, 2.31, 41.41], [0.41, 2.31, 39.86], [2.82, 2.31, 38.36], [0.42, 2.3, 36.85], [2.82, 2.3, 35.36], [0.4, 2.32, 33.82], [2.73, 2.31, 32.21], [2.01, 4.58, 42.85], [4.42, 4.58, 41.41], [2.02, 4.58, 39.86], [4.42, 4.57, 38.36], [2.02, 4.58, 36.85], [4.46, 4.58, 35.38], [2.12, 4.56, 33.84], [4.61, 4.65, 32.45], [3.61, 0.04, 42.85], [1.21, 0.04, 41.41], [3.62, 0.04, 39.86], [1.21, 0.04, 38.36], [3.61, 0.05, 36.84], [1.18, 0.05, 35.29], [3.53, 0.08, 33.81], [0.29, 0.71, 31.62]], "relaxed_positions_A": [[2.4, 5.44, 7.55], [4.81, 3.31, 8.86], [4.8, 6.73, 8.96], [2.4, 3.6, 8.91], [2.4, 1.62, 10.39], [2.4, 5.02, 10.74], [4.81, 0.03, 12.3], [4.81, 3.36, 12.32], [2.4, 6.8, 12.33], [2.4, 5.1, 13.99], [2.4, 1.7, 13.99], [0.0, 3.4, 15.69], [0.0, 0.0, 15.69], [2.4, 3.4, 15.69], [2.4, 1.7, 17.39], [2.4, 5.1, 17.39], [0.0, 0.0, 19.09], [0.0, 3.4, 19.09], [2.4, 0.0, 19.09], [2.4, 5.1, 20.79], [2.4, 1.7, 20.79], [0.0, 3.4, 22.49], [0.0, 0.0, 22.49], [2.4, 3.4, 22.49], [2.4, 1.7, 24.19], [2.4, 5.1, 24.19], [4.81, 0.03, 25.85], [4.81, 3.37, 25.86], [2.41, 6.8, 25.83], [2.4, 5.0, 27.47], [2.4, 1.68, 27.74], [-0.0, 3.24, 29.5], [4.8, 6.67, 29.06], [2.4, 3.54, 29.19], [2.38, 5.37, 30.7], [0.41, 2.31, 42.88], [2.82, 2.31, 41.44], [0.41, 2.31, 39.89], [2.82, 2.31, 38.39], [0.42, 2.3, 36.87], [2.82, 2.3, 35.39], [0.41, 2.31, 33.83], [2.75, 2.31, 32.25], [2.01, 4.58, 42.88], [4.42, 4.57, 41.44], [2.02, 4.58, 39.89], [4.42, 4.57, 38.39], [2.03, 4.58, 36.87], [4.46, 4.58, 35.4], [2.12, 4.55, 33.87], [4.62, 4.63, 32.46], [3.62, 0.04, 42.88], [1.21, 0.04, 41.44], [3.62, 0.04, 39.89], [1.21, 0.04, 38.39], [3.61, 0.04, 36.87], [1.18, 0.04, 35.32], [3.54, 0.07, 33.83], [0.27, 0.71, 31.61]], "largest_force_eV_per_A": 0.02}, "notes_on_the_results": {"warnings": ["Ca₃SnO's bare levels, and so the dipole, are those of its partly filled plane, and may be far from a real surface's. So may the line-up, where the crystals hardly bond.", "r²SCAN all but closes Ca₃SnO's gap, so its edges are less sure.", "The Fermi level has reached r²SCAN's own valence band, whose carriers hold it back, so the barriers are less sure. The edges are read just behind the relaxed atoms.", "A negative barrier's size isn't reliable, since the edges were corrected after the charge had settled, and the k-mesh misses the band's extremum. It means that there is little or no barrier, and that the other is about the gap.", "The joined cell has rearranged, moving an atom of Ag in Ag by 1.4 Å, and another search could end elsewhere."]}, "run_times": ["structure search with the learned potential PET-MAD and D3 (59 atoms): 112 s on 16 vCPUs (AMD EPYC).", "r²SCAN+rVV10 potentials and edges of a bulk crystal in our DFT code (5 atoms): 4 s on 16 vCPUs (AMD EPYC).", "HSE06 band edges of a bulk crystal in our DFT code (5 atoms): 8 s on 16 vCPUs (AMD EPYC).", "r²SCAN+rVV10 relaxation of a slab in our DFT code, 3 runs (24 to 59 atoms): 59 to 418 s each on 16 vCPUs (AMD EPYC, Intel Xeon).", "r²SCAN+rVV10 single point of a slab in our DFT code, 3 runs (24 to 59 atoms): 74 to 477 s each on 16 vCPUs (Intel Xeon)."]}